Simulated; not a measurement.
{"property": "how strain changes a point defect's energies", "host": "SiGe ordered as zinc blende", "formula": "SiGe", "defect": "an interstitial Cu", "symbol": "Cu_i", "method": "Plane-wave PAW DFT, in a supercell of 256 sites with one k-point away from Γ, Gaussian smearing of 0.01 eV and no symmetry, at 0 K and without vibrations, dispersion or spin–orbit coupling. Each charge starts from its own lowest site, structure and spin, which a search of many sites, rebonded shapes and random moves had found in r²SCAN and HSE06, without strain. HSE06 relaxed the atoms to 0.005 eV/Å without strain, and to 0.01 at each strain of the series. DD-r²SCAN and r²SCAN each moved the atoms again, without strain. Each method has its own lattice and elastic constants, and its cutoff's middle is 390 eV in HSE06, 450 eV in DD-r²SCAN and 450 eV in r²SCAN. DD-r²SCAN is a dielectric-dependent global hybrid on r²SCAN, whose 7.7% of exact exchange is the inverse of r²SCAN's optical permittivity. G₀W₀ gives only the slope of the host's gap, on r²SCAN's orbitals and lattice and among 6×6×6 k-points. Each relaxed cell was searched for lower electronic states, with an open shell's net spin held. A strained one starts from the unstrained structure and magnetic order, so another form may come lower under strain. Dipoles come from the stress less the perfect supercell's, averaged over the defect's own symmetry. Charged formation energies have Kumagai and Oba's correction, with r²SCAN's static permittivity and its slope in the strain. Their dipoles take the band edge's own slope, in place of the program's estimated offset.", "known_error": "Against measurements, and as a share of their mean size, HSE06 missed the volumes of 12 dopants in Si, Ge, GaAs and diamond by 20% on average, the pressure shifts of 16 levels in Si, Ge, GaAs and InP by 19%, and the traceless dipoles of 6 defects in Si and diamond by 26%, with every clear sign right. Most of those levels' shifts are largely the band's own. No other host was checked, and so no oxide or nitride.", "definitions": "Strain and stress are positive in tension. The conventional cell's a lies along x and its b in the plane of x and y, and tensors are listed as xx, yy, zz, yz, xz and xy. The elastic dipole is minus the formation energy's slope in the strain, with the atoms' chemical potentials fixed. The relaxation volume is that energy's slope in the pressure, where 1 Å³ is 6.24 meV/GPa. It's the crystal's change of volume at a fixed number of sites. An atom's listed neighbours are only its nearest, and may leave out bonds that are over about a tenth longer. A charged defect's values depend on where its electrons go, and have the Fermi level tied to the valence band's top unless they name the conduction band. Where a strain splits either edge, dipoles and slopes take its mean, while the series takes the highest valence state and the lowest conduction one. Under biaxial strain the crystal is a film on the named plane with a free face, and under uniaxial stress a bar along the named direction with free sides, both by linear elasticity.", "notes": [], "host_crystal": {"space_group": "F-43m", "a_b_c_Å": {"HSE06": [5.551, 5.551, 5.551], "DD-r²SCAN": [5.539, 5.539, 5.539], "r²SCAN": [5.547, 5.547, 5.547]}, "volume_per_atom_Å3": {"HSE06": 21.38, "DD-r²SCAN": 21.24, "r²SCAN": 21.33}, "bulk_modulus_GPa": {"HSE06": 85, "DD-r²SCAN": 87, "r²SCAN": 84}, "elastic_constants_in_HSE06_GPa": {"C11": 150, "C12": 53, "C44": 76}, "band_gap_eV": {"HSE06": 1.1, "DD-r²SCAN": 1.08, "r²SCAN": 0.77}, "gap_under_pressure_meV_per_GPa": {"HSE06": -17.6, "DD-r²SCAN": -16.5, "r²SCAN": -17.5, "G₀W₀": -11.4}, "dipole_to_add_per_unit_charge_for_the_conduction_band_in_HSE06_eV": [-1.5, -1.5, -1.5, 0.0, 0.0, 0.0]}, "states": [{"charge": 1, "net_spin_μB": 0, "structure_in_HSE06": {"point_group_within_0.04_Å": "-43m", "in_words": "One Cu lies between the sites, with 4 Si at 2.47 Å and 6 Ge at 2.81 Å.", "nearest_atoms_Å": ["Cu 0.00 0.00 0.00", "Si -1.43 -1.43 1.43", "Si 1.43 1.43 1.43", "Si 1.43 -1.43 -1.43", "Si -1.43 1.43 -1.43", "Ge 0.00 0.00 2.81", "Ge 0.00 0.00 -2.81", "Ge 0.00 -2.81 0.00", "Ge 2.81 0.00 0.00", "Ge -2.81 0.00 0.00", "Ge 0.00 2.81 0.00"]}, "Bader_charges_and_volumes_in_HSE06": "Cu +0.21 e and 12.8 Å³; the perfect host's Ge -0.29 e and 23.2 Å³; the perfect host's Si +0.29 e and 19.6 Å³", "elastic_dipole_eV": {"HSE06": [4.2, 4.2, 4.2, 0.0, 0.0, 0.0], "DD-r²SCAN": [3.9, 3.9, 3.9, 0.0, 0.0, 0.0], "r²SCAN": [3.9, 3.9, 3.9, 0.0, 0.0, 0.0]}, "relaxation_volume_Å3": {"HSE06": 7.8, "DD-r²SCAN": 7.3, "r²SCAN": 7.4}, "relaxation_volume_with_the_Fermi_level_at_the_conduction_band_Å3": {"HSE06": 5.0, "DD-r²SCAN": 4.6, "r²SCAN": 4.6}, "slopes_of_the_formation_energy": {"meV_per_%_of_biaxial_strain": {"(0 0 1)": {"HSE06": -54, "DD-r²SCAN": -51, "r²SCAN": -51}}, "meV_per_%_of_strain_under_uniaxial_stress": {"[1 1 0]": {"HSE06": -26, "DD-r²SCAN": -25, "r²SCAN": -24}}}}, {"charge": 0, "net_spin_μB": 1, "structure_in_HSE06": {"point_group_within_0.04_Å": "-43m", "in_words": "One Cu lies between the sites, with 4 Si at 2.45 Å and 6 Ge at 2.81 Å. The largest moments, in μB, are 0.12 on Cu.", "nearest_atoms_Å": ["Cu 0.00 0.00 0.00", "Si -1.42 1.42 -1.41", "Si -1.42 -1.42 1.42", "Si 1.42 1.42 1.42", "Si 1.42 -1.42 -1.41", "Ge -2.81 0.00 0.00", "Ge 0.00 2.81 0.00", "Ge 0.00 0.00 2.81", "Ge 0.00 0.00 -2.81", "Ge 0.00 -2.81 0.00", "Ge 2.81 0.00 0.00"]}, "Bader_charges_and_volumes_in_HSE06": "Cu +0.04 e and 13.4 Å³", "elastic_dipole_eV": {"HSE06": [3.9, 3.9, 3.9, 0.0, 0.0, 0.0], "DD-r²SCAN": [3.7, 3.7, 3.7, 0.0, 0.0, 0.0], "r²SCAN": [3.7, 3.7, 3.7, 0.0, 0.0, 0.0]}, "relaxation_volume_Å3": {"HSE06": 7.4, "DD-r²SCAN": 6.9, "r²SCAN": 6.9}, "slopes_of_the_formation_energy": {"meV_per_%_of_biaxial_strain": {"(0 0 1)": {"HSE06": -51, "DD-r²SCAN": -49, "r²SCAN": -47}}, "meV_per_%_of_strain_under_uniaxial_stress": {"[1 1 0]": {"HSE06": -24, "DD-r²SCAN": -23, "r²SCAN": -23}}}}], "levels": [{"transition": "(+1/0)", "above_the_valence_band_eV": {"HSE06": 0.92, "DD-r²SCAN": 0.8, "r²SCAN": 0.57}, "growth_of_its_distance_from_the_valence_band_meV_per_GPa": {"HSE06": -3, "DD-r²SCAN": -2, "r²SCAN": -3}, "growth_of_its_distance_from_the_conduction_band_meV_per_GPa": {"HSE06": -15, "DD-r²SCAN": -14, "r²SCAN": -15}}], "agreement_of_the_methods": "Each of the defect's volumes and slopes has 3 methods. Of the 8 that aren't close to zero, they agree on every sign, and their range is a median 6% of the largest size.", "series_in_HSE06": {"hydrostatic_pressure": {"volume_change_%": [-1.5, 0.0, 1.5], "pressure_GPa": [1.32, 0.0, -1.23], "band_gap_eV": [1.074, 1.096, 1.118], "charge_+1": {"change_in_formation_energy_meV": [64, 0, -60], "the_same_at_the_conduction_band_meV": [41, 0, -39], "mean_distance_from_Cu_to_its_4_nearest_Si_Å": [2.46, 2.469, 2.478]}, "charge_0": {"change_in_formation_energy_meV": [60, 0, -58], "mean_distance_from_Cu_to_its_4_nearest_Si_Å": [2.442, 2.451, 2.459]}, "(+1/0)_above_the_valence_band_eV": [0.911, 0.915, 0.917]}, "biaxial_strain_on_(0 0 1)": {"strain_%": [-2.0, -1.0, 0.0, 1.0, 2.0], "stress_GPa": [-3.53, -1.71, 0.0, 1.6, 3.09], "volume_change_per_unit_strain": 1.29, "band_gap_eV": [0.855, 0.977, 1.096, 0.923, 0.755], "rise_of_the_valence_top_beyond_its_mean_slope_meV": [99, 47, 0, 88, 174], "what_spin–orbit_coupling_would_add_to_that_rise_meV": [1, 0, 0, -29, -40], "charge_+1": {"change_in_formation_energy_meV": [206, 101, 0, 34, 66], "the_same_at_the_conduction_band_meV": [-36, -19, 0, -139, -276], "mean_distance_from_Cu_to_its_4_nearest_Si_Å": [2.453, 2.461, 2.469, 2.477, 2.485]}, "charge_0": {"change_in_formation_energy_meV": [70, 42, 0, -60, -138], "mean_distance_from_Cu_to_its_4_nearest_Si_Å": [2.439, 2.444, 2.451, 2.459, 2.469]}, "(+1/0)_above_the_valence_band_eV": [0.779, 0.856, 0.915, 0.821, 0.712]}, "uniaxial_stress_along_[1 1 0]": {"strain_%": [-1.0, 0.0, 1.0], "stress_GPa": [-1.62, 0.0, 1.55], "volume_change_per_unit_strain": 0.62, "band_gap_eV": [0.991, 1.096, 1.006], "rise_of_the_valence_top_beyond_its_mean_slope_meV": [71, 0, 42], "what_spin–orbit_coupling_would_add_to_that_rise_meV": [-24, 0, -8], "charge_+1": {"change_in_formation_energy_meV": [96, 0, 15], "the_same_at_the_conduction_band_meV": [-9, 0, -75], "mean_distance_from_Cu_to_its_4_nearest_Si_Å": [2.465, 2.469, 2.473]}, "charge_0": {"change_in_formation_energy_meV": [19, 0, -31], "mean_distance_from_Cu_to_its_4_nearest_Si_Å": [2.448, 2.451, 2.455]}, "(+1/0)_above_the_valence_band_eV": [0.838, 0.915, 0.869]}}, "run_times": ["HSE06 relaxation and search for lower states of the perfect supercell, in the DFT code (256 atoms): 55 s on one H200.", "HSE06 relaxation and search for lower states, in the DFT code (257 atoms): 68 s on one H100.", "HSE06 relaxations and searches for lower states under strain of the perfect supercell, in the DFT code, 3 runs (256 atoms): 92 to 180 s each on one H200.", "HSE06 relaxations and searches for lower states under strain, in the DFT code (257 atoms): 478 s on one H100.", "HSE06 relaxation and search for lower states, in the DFT code (257 atoms): 61 s on one H200.", "HSE06 relaxations and searches for lower states under strain, in the DFT code (257 atoms): 451 s on one H200.", "DD-r²SCAN relaxation and search for lower states of the perfect supercell, in the DFT code (256 atoms): 74 s on one H200.", "DD-r²SCAN relaxation and search for lower states, in the DFT code, 2 runs (257 atoms): 84 to 89 s each on one H100.", "r²SCAN relaxation and search for lower states of the perfect supercell, in the DFT code (256 atoms): 131 s on 32 vCPUs (AMD EPYC).", "r²SCAN relaxation and search for lower states, in the DFT code, 2 runs (257 atoms): 323 to 422 s each on 32 vCPUs (AMD EPYC)."]}